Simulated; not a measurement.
{"material": "Pbcm PbO(100) on P4₂/mmc PtS(112)", "family": "junctions of semiconductors and insulators", "design": {"substrate": "PtS", "film": "PbO", "fit": 1}, "method": "One abrupt interface between two stoichiometric slabs in vacuum, at 0 K, with the film strained to the substrate. Each crystal was relaxed beforehand in r²SCAN+rVV10 in VASP. The learned potential PET-MAD ranked its faces and endings, and with D3 chose the arrangement, and but for a ferromagnet set the film's thinning and inner displacements and each slab's far face, which DFT holds as they are. r²SCAN+rVV10 in our DFT code (PAW, 480 eV, dipole correction) relaxed up to 6 Å on each side of the interface, and the same atoms of each slab alone, for up to three pairs of endings. The values are those of the pair with the highest work of separation less what its two cuts cost in the potential. Band edges are those of the unstrained bulk crystals in HSE06, plus any spin–orbit shift from r²SCAN in VASP, lined up by the atoms' potentials in each slab's middle, and followed to the interface along any field there.", "check_against_measurements": {"summary": "The valence offsets were compared with published measurements on 103 pairs, whatever face was measured, and the conduction offsets on 40, many of them derived from measured gaps. They were 0.91 and 0.93 eV off (root mean square). Half of the valence offsets were within 0.38 eV, but 19 missed by over 1 eV, and the worst by 3.9 eV. Sorted afterwards, those with a face that is said to be made neutral by a partly filled plane, or with a warning of a field, did no better than predicting no change, and those with a gap of over 6 eV were about 1.2 eV off. The work and the dipole are unchecked. About a fifth of the library was added after this comparison: most of its magnets, ordered alloys and semimetals, every crystal of over 24 atoms, and those with Pr, Nd or a noble gas.", "properties": {"valence offset": {"bar": "missed, with a mean error in a change of 0.92 eV, against a bar of 0.35 and 1.76 for predicting no change", "least_change_taken_as_resolved": "0.95 eV"}, "conduction offset": {"bar": "missed, with a mean error in a change of 0.70 eV, against a bar of 0.35 and 1.42 for predicting no change", "least_change_taken_as_resolved": "0.95 eV"}}}, "warnings": ["Nothing tests whether the two crystals would react, or whether this interface could be grown. Other faces, endings or oxygen contents can give very different values."], "substrate": {"formula": "PtS", "space_group": "P4_2/mmc", "lattice_lengths_A": [3.476, 3.476, 6.121], "face": "(112)", "cells_in_the_ending": 1, "outer_planes_before_relaxing": "Pt₂S₂, Pt₂S₂ at 1.9 Å", "hse06_gap_eV": 1.57, "spin_orbit_coupling_included": true, "bare_ionisation_energy_eV": 6.02, "bare_electron_affinity_eV": 4.45}, "film": {"formula": "PbO", "space_group": "Pbcm", "lattice_lengths_A": [5.915, 5.502, 4.724], "face": "(100)", "cells_in_the_ending": 1, "outer_planes_before_relaxing": "Pb₂, O₂ at 0.6 Å, O₂ at 2.2 Å, Pb₂ at 2.7 Å", "hse06_gap_eV": 2.9, "spin_orbit_coupling_included": true, "bare_ionisation_energy_eV": 5.49, "bare_electron_affinity_eV": 2.59}, "fit": "3 cells of PbO(100) on 2 of PtS(112), with [001] along [1-10], in 77.2 Å² and 192 atoms; the film is strained by +4.1% and −4.9% in the plane and +0.4% along its normal", "values": {"valence_offset_eV": -1.02, "conduction_offset_eV": 0.31, "work_of_separation_J_per_m2": 0.56, "shortest_distance_across_A": 2.7, "interface_dipole_eV": -1.55, "alignment": "straddling (type I), with the lower conduction edge in PtS and the higher valence edge in PtS"}, "standard_errors": {}, "definitions": {"valence_offset_eV": "The film's valence edge less the substrate's.", "conduction_offset_eV": "The film's conduction edge less the substrate's.", "work_of_separation_J_per_m2": "The energy to part the interface into two relaxed slabs, with the film still strained.", "shortest_distance_across_A": "The shortest distance between an atom of the substrate and one of the film.", "interface_dipole_eV": "How far joining raises the film's levels against the substrate's, from where a common vacuum level puts them."}, "search": ["the learned potential PET-MAD, with D3's dispersion, relaxed 32 placings, and has a work of separation of 0.67 J/m² for this one", "PtS ends, before relaxing and in one cell of its face, in Pt₂S₂, Pt₂S₂ at 1.9 Å", "PbO ends, before relaxing and in one cell of its face, in Pb₂, O₂ at 0.6 Å, O₂ at 2.2 Å, Pb₂ at 2.7 Å"], "other_endings": [], "bonding": "shortest distance across 2.70 Å (Pb–Pt, the film's atom first); contacts within 1.17 times their covalent radii and 0.7 Å of both atoms' shortest: Pb–Pt 5.2 per nm² at 2.70–3.15 Å", "structure": {"cell_A": [[4.916, 0.0, 0.0], [0.0, 15.702, 0.0], [0.0, 0.0, 57.6]], "symbols": "Pt Pt S S Pt Pt S S Pt Pt S S Pt Pt S S Pt Pt S S Pt Pt S S Pt Pt S S Pt Pt S S Pt Pt S S Pt Pt S S Pt Pt S S Pt Pt S S Pt Pt S S Pt Pt S S Pt Pt S S Pt Pt S S Pt Pt S S Pt Pt S S Pt Pt S S Pt Pt S S Pt Pt S S Pt Pt S S Pt Pt S S Pt Pt S S Pb Pb O O O O Pb Pb Pb Pb O O O O Pb Pb Pb Pb O O O O Pb Pb Pb Pb O O O O Pb Pb Pb Pb O O O O Pb Pb Pb Pb O O O O Pb Pb Pb Pb O O O O Pb Pb Pb Pb O O O O Pb Pb Pb Pb O O O O Pb Pb Pb Pb O O O O Pb Pb Pb Pb O O O O Pb Pb Pb Pb O O O O Pb Pb", "substrate_atoms": 96, "positions_from_the_learned_potential_A": [[1.02, 1.76, 7.0], [1.43, 5.69, 7.0], [0.08, 3.81, 6.68], [2.36, 15.59, 6.69], [3.74, 0.46, 8.48], [3.63, 4.39, 8.47], [2.49, 2.39, 8.58], [4.88, 6.31, 8.58], [1.19, 6.75, 10.49], [1.26, 2.82, 10.48], [0.01, 0.88, 10.46], [2.45, 4.8, 10.46], [3.69, 5.23, 12.36], [3.69, 1.31, 12.36], [2.46, 7.2, 12.36], [4.92, 3.27, 12.36], [1.23, 3.69, 14.28], [1.23, 7.62, 14.28], [0.0, 5.66, 14.28], [2.46, 1.73, 14.28], [3.69, 2.15, 16.19], [3.69, 6.08, 16.19], [2.46, 4.12, 16.19], [0.0, 0.19, 16.19], [1.23, 0.62, 18.11], [1.23, 4.54, 18.11], [4.92, 2.58, 18.11], [2.46, 6.5, 18.11], [3.69, 6.93, 20.03], [3.69, 3.0, 20.03], [2.46, 1.04, 20.03], [4.92, 4.96, 20.03], [1.23, 5.39, 21.94], [1.23, 1.46, 21.94], [0.0, 7.35, 21.94], [2.46, 3.42, 21.94], [3.68, 3.84, 23.88], [3.69, 7.78, 23.85], [2.47, 5.81, 23.85], [0.04, 1.88, 23.89], [1.37, 2.37, 25.74], [1.22, 6.29, 25.75], [0.06, 4.31, 25.75], [2.47, 0.34, 25.77], [3.66, 0.62, 27.7], [3.98, 4.64, 27.78], [2.66, 2.74, 27.66], [0.09, 6.77, 27.71], [1.02, 9.61, 7.0], [1.43, 13.54, 7.0], [0.08, 11.66, 6.68], [2.36, 7.74, 6.69], [3.74, 8.31, 8.48], [3.63, 12.24, 8.47], [2.49, 10.24, 8.58], [4.88, 14.16, 8.58], [1.19, 14.6, 10.49], [1.26, 10.67, 10.48], [0.01, 8.73, 10.46], [2.45, 12.66, 10.46], [3.69, 13.08, 12.36], [3.69, 9.16, 12.36], [2.46, 15.05, 12.36], [4.92, 11.12, 12.36], [1.23, 11.55, 14.28], [1.23, 15.47, 14.28], [0.0, 13.51, 14.28], [2.46, 9.58, 14.28], [3.69, 10.01, 16.19], [3.69, 13.93, 16.19], [2.46, 11.97, 16.19], [0.0, 8.04, 16.19], [1.23, 8.47, 18.11], [1.23, 12.39, 18.11], [0.0, 10.43, 18.11], [2.46, 14.35, 18.11], [3.69, 14.78, 20.03], [3.69, 10.85, 20.03], [2.46, 8.89, 20.03], [4.92, 12.82, 20.03], [1.23, 13.24, 21.94], [1.23, 9.31, 21.94], [0.0, 15.2, 21.94], [2.46, 11.28, 21.94], [3.65, 11.7, 23.85], [3.72, 15.61, 23.88], [2.44, 13.68, 23.86], [4.89, 9.74, 23.82], [1.17, 10.14, 25.74], [1.18, 14.06, 25.77], [4.85, 12.11, 25.77], [2.47, 8.23, 25.75], [3.66, 8.68, 27.65], [3.49, 12.51, 27.58], [2.29, 10.55, 27.68], [4.84, 14.38, 27.68], [1.6, 10.42, 50.92], [4.05, 7.87, 50.92], [1.85, 8.25, 50.36], [4.31, 10.04, 50.35], [4.3, 12.66, 48.75], [1.84, 10.87, 48.75], [4.06, 10.49, 48.19], [1.6, 13.04, 48.19], [1.63, 10.42, 44.96], [4.09, 7.88, 44.97], [1.76, 8.25, 44.43], [4.2, 10.05, 44.41], [4.2, 12.66, 42.78], [1.76, 10.85, 42.77], [4.1, 10.5, 42.22], [1.63, 13.03, 42.24], [1.63, 10.42, 39.02], [4.09, 7.88, 39.03], [1.76, 8.25, 38.49], [4.2, 10.05, 38.47], [4.2, 12.66, 36.84], [1.76, 10.85, 36.83], [4.1, 10.5, 36.28], [1.63, 13.03, 36.3], [1.76, 10.44, 32.94], [4.15, 7.91, 33.08], [1.96, 8.27, 32.54], [4.49, 10.03, 32.36], [4.61, 12.49, 30.58], [2.12, 10.8, 30.77], [4.27, 10.29, 30.14], [1.83, 12.9, 29.96], [1.6, 5.19, 50.92], [4.05, 2.63, 50.92], [1.85, 3.02, 50.36], [4.31, 4.81, 50.35], [4.3, 7.42, 48.75], [1.84, 5.64, 48.75], [4.06, 5.25, 48.19], [1.6, 7.8, 48.19], [1.63, 5.18, 44.96], [4.09, 2.65, 44.97], [1.76, 3.01, 44.43], [4.2, 4.82, 44.41], [4.2, 7.43, 42.78], [1.76, 5.62, 42.77], [4.1, 5.26, 42.22], [1.63, 7.79, 42.24], [1.63, 5.18, 39.02], [4.09, 2.65, 39.03], [1.76, 3.01, 38.49], [4.2, 4.82, 38.47], [4.2, 7.43, 36.84], [1.76, 5.62, 36.83], [4.1, 5.26, 36.28], [1.63, 7.79, 36.3], [1.58, 5.3, 33.2], [4.02, 2.73, 33.28], [1.8, 3.11, 32.81], [4.26, 4.88, 32.61], [4.33, 7.34, 30.93], [1.8, 5.58, 31.0], [3.98, 5.22, 30.45], [1.67, 7.76, 30.29], [1.6, 15.66, 50.92], [4.05, 13.1, 50.92], [1.85, 13.49, 50.36], [4.31, 15.27, 50.35], [4.3, 2.19, 48.75], [1.84, 0.4, 48.75], [4.06, 0.02, 48.19], [1.6, 2.57, 48.19], [1.63, 15.65, 44.96], [4.09, 13.12, 44.97], [1.76, 13.48, 44.43], [4.2, 15.29, 44.41], [4.2, 2.2, 42.78], [1.76, 0.39, 42.77], [4.1, 0.03, 42.22], [1.63, 2.56, 42.24], [1.63, 15.65, 39.02], [4.09, 13.12, 39.03], [1.76, 13.48, 38.49], [4.2, 15.29, 38.47], [4.2, 2.2, 36.84], [1.76, 0.39, 36.83], [4.1, 0.03, 36.28], [1.63, 2.56, 36.3], [1.69, 15.55, 32.94], [4.2, 13.0, 32.72], [2.04, 13.48, 32.12], [4.38, 15.25, 32.3], [4.17, 2.41, 31.1], [1.84, 0.53, 30.87], [4.06, 0.36, 30.33], [1.55, 2.8, 30.53]], "relaxed_positions_A": [[1.02, 1.76, 7.0], [1.43, 5.69, 7.0], [0.08, 3.81, 6.68], [2.36, 15.59, 6.69], [3.74, 0.46, 8.48], [3.63, 4.39, 8.47], [2.49, 2.39, 8.58], [4.88, 6.31, 8.58], [1.19, 6.75, 10.49], [1.26, 2.82, 10.48], [0.01, 0.88, 10.46], [2.45, 4.8, 10.46], [3.69, 5.23, 12.36], [3.69, 1.31, 12.36], [2.46, 7.2, 12.36], [4.92, 3.27, 12.36], [1.23, 3.69, 14.28], [1.23, 7.62, 14.28], [0.0, 5.66, 14.28], [2.46, 1.73, 14.28], [3.69, 2.15, 16.19], [3.69, 6.08, 16.19], [2.46, 4.12, 16.19], [0.0, 0.19, 16.19], [1.23, 0.62, 18.11], [1.23, 4.54, 18.11], [4.92, 2.58, 18.11], [2.46, 6.5, 18.11], [3.69, 6.93, 20.03], [3.69, 3.0, 20.03], [2.46, 1.04, 20.03], [4.92, 4.96, 20.03], [1.23, 5.39, 21.94], [1.23, 1.46, 21.94], [0.0, 7.35, 21.94], [2.46, 3.42, 21.94], [3.69, 3.83, 23.88], [3.68, 7.77, 23.85], [2.47, 5.8, 23.86], [0.02, 1.88, 23.89], [1.33, 2.33, 25.77], [1.23, 6.26, 25.77], [0.04, 4.28, 25.76], [2.47, 0.33, 25.77], [3.72, 0.63, 27.67], [3.92, 4.66, 27.74], [2.63, 2.72, 27.69], [0.07, 6.75, 27.71], [1.02, 9.61, 7.0], [1.43, 13.54, 7.0], [0.08, 11.66, 6.68], [2.36, 7.74, 6.69], [3.74, 8.31, 8.48], [3.63, 12.24, 8.47], [2.49, 10.24, 8.58], [4.88, 14.16, 8.58], [1.19, 14.6, 10.49], [1.26, 10.67, 10.48], [0.01, 8.73, 10.46], [2.45, 12.66, 10.46], [3.69, 13.08, 12.36], [3.69, 9.16, 12.36], [2.46, 15.05, 12.36], [4.92, 11.12, 12.36], [1.23, 11.55, 14.28], [1.23, 15.47, 14.28], [0.0, 13.51, 14.28], [2.46, 9.58, 14.28], [3.69, 10.01, 16.19], [3.69, 13.93, 16.19], [2.46, 11.97, 16.19], [0.0, 8.04, 16.19], [1.23, 8.47, 18.11], [1.23, 12.39, 18.11], [0.0, 10.43, 18.11], [2.46, 14.35, 18.11], [3.69, 14.78, 20.03], [3.69, 10.85, 20.03], [2.46, 8.89, 20.03], [4.92, 12.82, 20.03], [1.23, 13.24, 21.94], [1.23, 9.31, 21.94], [0.0, 15.2, 21.94], [2.46, 11.28, 21.94], [3.66, 11.7, 23.86], [3.7, 15.61, 23.87], [2.44, 13.66, 23.86], [4.89, 9.74, 23.83], [1.16, 10.13, 25.76], [1.18, 14.04, 25.78], [4.85, 12.1, 25.79], [2.45, 8.21, 25.75], [3.69, 8.67, 27.59], [3.47, 12.53, 27.56], [2.3, 10.55, 27.69], [4.87, 14.37, 27.71], [1.6, 10.43, 50.92], [4.05, 7.87, 50.92], [1.85, 8.26, 50.36], [4.31, 10.05, 50.36], [4.31, 12.66, 48.76], [1.85, 10.88, 48.76], [4.06, 10.49, 48.19], [1.6, 13.05, 48.19], [1.63, 10.43, 44.97], [4.1, 7.89, 44.97], [1.76, 8.25, 44.43], [4.2, 10.06, 44.42], [4.21, 12.67, 42.78], [1.77, 10.86, 42.78], [4.1, 10.5, 42.23], [1.63, 13.03, 42.24], [1.63, 10.43, 39.03], [4.1, 7.89, 39.03], [1.76, 8.25, 38.49], [4.2, 10.06, 38.48], [4.21, 12.67, 36.84], [1.77, 10.86, 36.84], [4.1, 10.5, 36.29], [1.63, 13.03, 36.3], [1.77, 10.46, 32.97], [4.16, 7.93, 33.1], [1.96, 8.29, 32.56], [4.49, 10.06, 32.4], [4.62, 12.54, 30.63], [2.14, 10.83, 30.8], [4.29, 10.34, 30.19], [1.85, 12.93, 30.02], [1.6, 5.2, 50.92], [4.05, 2.64, 50.92], [1.85, 3.02, 50.36], [4.31, 4.81, 50.36], [4.31, 7.43, 48.76], [1.85, 5.64, 48.76], [4.06, 5.26, 48.19], [1.6, 7.81, 48.19], [1.63, 5.19, 44.97], [4.1, 2.65, 44.97], [1.76, 3.02, 44.43], [4.2, 4.83, 44.42], [4.21, 7.44, 42.78], [1.77, 5.63, 42.78], [4.1, 5.27, 42.23], [1.63, 7.8, 42.24], [1.63, 5.19, 39.03], [4.1, 2.65, 39.03], [1.76, 3.02, 38.49], [4.2, 4.83, 38.48], [4.21, 7.44, 36.84], [1.77, 5.63, 36.84], [4.1, 5.27, 36.29], [1.63, 7.8, 36.3], [1.58, 5.32, 33.24], [4.03, 2.74, 33.31], [1.8, 3.12, 32.84], [4.26, 4.9, 32.66], [4.33, 7.37, 30.96], [1.79, 5.62, 31.04], [3.97, 5.24, 30.49], [1.67, 7.79, 30.32], [1.6, 15.67, 50.92], [4.05, 13.11, 50.92], [1.85, 13.49, 50.36], [4.31, 15.28, 50.36], [4.31, 2.2, 48.76], [1.85, 0.41, 48.76], [4.06, 0.03, 48.19], [1.6, 2.58, 48.19], [1.63, 15.66, 44.97], [4.1, 13.12, 44.97], [1.76, 13.49, 44.43], [4.2, 15.29, 44.42], [4.21, 2.2, 42.78], [1.77, 0.39, 42.78], [4.1, 0.04, 42.23], [1.63, 2.57, 42.24], [1.63, 15.66, 39.03], [4.1, 13.12, 39.03], [1.76, 13.49, 38.49], [4.2, 15.29, 38.48], [4.21, 2.2, 36.84], [1.77, 0.39, 36.84], [4.1, 0.04, 36.29], [1.63, 2.57, 36.3], [1.69, 15.59, 32.95], [4.22, 13.04, 32.77], [2.03, 13.5, 32.16], [4.39, 15.27, 32.3], [4.19, 2.44, 31.13], [1.85, 0.56, 30.88], [4.06, 0.41, 30.34], [1.55, 2.85, 30.56]], "largest_force_eV_per_A": 0.029}, "run_times": ["structure search with the learned potential PET-MAD and D3 (192 atoms): 369 s on 16 vCPUs (AMD EPYC).", "r²SCAN+rVV10 potentials and edges of a bulk crystal in our DFT code, 2 runs (4 to 8 atoms): 3 to 8 s each on 16 vCPUs (AMD EPYC, Intel Xeon).", "HSE06 band edges of a bulk crystal in our DFT code, 2 runs (4 to 8 atoms): 5 to 8 s each on 16 vCPUs (AMD EPYC, Intel Xeon).", "r²SCAN+rVV10 relaxation of a slab in our DFT code, 3 runs (96 to 192 atoms): 140 to 1,409 s each on 16 vCPUs (AMD EPYC, Intel Xeon).", "r²SCAN+rVV10 single point of a slab in our DFT code, 3 runs (96 to 192 atoms): 55 to 459 s each on 16 vCPUs (AMD EPYC)."]}